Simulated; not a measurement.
{"formula": "CaPd3Si2", "space_group": "Imma", "property": "Bader charges", "method": {"name": "r²SCAN, with Bader's analysis of the density", "program": "our DFT code", "known_error": "In our tests on over 100 crystals, our DFT code's and VASP's mean charges of an element differed by 0.01 e in the median, and by about 0.3 e at most, in perchlorates, where our DFT code's match a calculation with all the electrons."}, "notes": ["A Bader charge is not an oxidation state: in a salt it's usually smaller, and in an alloy it also counts how the atoms share the space.", "Our own script averages the atoms' charges, and gives any maximum of the density on a bond between two like atoms of a non-metal or metalloid to those atoms.", "Electrons between the atoms, as in an electride, count as an atom's unless the density has a maximum there."], "values": {"mean_charges_e": {"Ca": 1.44, "Pd": -0.72, "Si": 0.37}, "mean_basin_volumes_Å3": {"Ca": 13.8, "Pd": 19.7, "Si": 13.7}}, "structure": {"cell": {"a": 7.188, "b": 9.862, "c": 5.664}, "sites": [["Ca", "4e", 0, 0.25, 0.7123], ["Pd", "4c", 0.25, 0.25, 0.25], ["Pd", "8f", 0.2977, 0, 0], ["Si", "8h", 0, 0.0785, 0.1813]], "relaxed_in": "r²SCAN", "starting_structure": "a guess, made by putting other elements into another crystal's structure, and relaxing or resizing it with learned potentials"}, "ground_state": {"method": "r²SCAN", "program": "our DFT code", "energy_above_hull_meV_per_atom": 0, "magnetic_order": "none"}, "notes_on_the_results": {"notes": ["The remaining notes are on the crystal's structure and ground state.", "The crystal's relaxation began in space group Imm2 with 12 atoms in the primitive cell, and ended within 0.03 Å of the higher symmetry of space group Imma."]}, "run_times": {"this_property": ["Our DFT code, r²SCAN single point with Bader charges (12 atoms, 576 k-points): 25 s on 16 vCPUs (AMD EPYC)."]}}